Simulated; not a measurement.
{"material": "P-6m2 GaSe(0001) on P-3m1 SrMg₂Bi₂(0001)", "family": "junctions of semiconductors and insulators", "design": {"substrate": "SrMg2Bi2", "film": "GaSe", "fit": 1}, "method": "One abrupt interface between two stoichiometric slabs in vacuum, at 0 K, with the film strained to the substrate. Indices are on the axes of each space group's standard setting. Each crystal was relaxed beforehand in r²SCAN+rVV10 in VASP. The learned potential PET-MAD ranked its faces and endings, and with D3 chose the arrangement, and but for magnetic metals and some other magnets set the film's thinning and inner displacements and each slab's far face, which DFT holds as they are. r²SCAN+rVV10 in our DFT code (PAW, 480 eV, dipole correction) relaxed up to 6 Å on each side of the interface, and the same atoms of each slab alone, for up to three pairs of endings. The values are those of the pair with the highest work of separation less the cost of its two cuts, which is the potential's less what the bare slabs gain in DFT. Band edges are those of the unstrained bulk crystals in HSE06, plus any spin–orbit shift, lined up by the atoms' potentials in each slab's middle, and followed to the interface along any field there. The spin–orbit shifts of SrMg₂Bi₂ are HSE06's own, on that build. They're how far the whole zone's edges move, against the mean potential, when the coupling is turned on. The spin–orbit shifts of GaSe are from r²SCAN in VASP.", "check_against_measurements": {"summary": "The valence offsets were compared with published measurements on 103 pairs, whatever face was measured, and the conduction offsets on 40, many of them derived from measured gaps. They were 0.91 and 0.93 eV off (root mean square). Half of the valence offsets were within 0.38 eV, but 19 missed by over 1 eV, and the worst by 3.9 eV. Sorted afterwards, those with a face that is said to be made neutral by a partly filled plane, or with a warning of a field, did no better than predicting no change, and those with a gap of over 6 eV were about 1.2 eV off. The work and the dipole are unchecked. About a fifth of the library was added after this comparison: most of its magnets, ordered alloys and semimetals, every crystal of over 24 atoms, and those with Pr, Nd or a noble gas.", "properties": {"valence offset": {"bar": "missed, with a mean error in a change of 0.92 eV, against a bar of 0.35 and 1.76 for predicting no change", "least_change_taken_as_resolved": "0.95 eV"}, "conduction offset": {"bar": "missed, with a mean error in a change of 0.70 eV, against a bar of 0.35 and 1.42 for predicting no change", "least_change_taken_as_resolved": "0.95 eV"}}}, "warnings": ["Nothing tests how far the two crystals would react in time, or whether this interface could be grown. Other faces, endings or oxygen contents can give very different values."], "caution": "Some of these results are doubtful; see the notes after them.", "substrate": {"formula": "SrMg2Bi2", "space_group": "P-3m1", "lattice_lengths_A": [4.796, 4.796, 7.939], "face": "(0001)", "cells_in_the_ending": 1, "outer_planes_before_relaxing": "Mg, Bi at 1.0 Å, Sr at 3.0 Å", "on_the_relaxed_bare_face": "each element's outermost atom lies at a depth of 0.0 Å for Mg, 0.6 Å for Bi and 2.7 Å for Sr", "hse06_gap_eV": 0.48, "r2scan_rvv10_gap_without_spin_orbit_coupling_eV": 1.14, "spin_orbit_coupling_included": true, "bare_ionisation_energy_eV": 3.39, "bare_electron_affinity_eV": 2.91}, "film": {"formula": "GaSe", "space_group": "P-6m2", "lattice_lengths_A": [3.76, 3.76, 16.028], "face": "(0001)", "cells_in_the_ending": 1, "outer_planes_before_relaxing": "Se, Ga at 1.2 Å", "on_the_relaxed_bare_face": "each element's outermost atom lies at a depth of 0.0 Å for Se and 1.2 Å for Ga", "note": "The lattice lengths are the unstrained crystal's, and the bare levels the strained film's.", "hse06_gap_eV": 1.78, "r2scan_rvv10_gap_without_spin_orbit_coupling_eV": 1.39, "spin_orbit_coupling_included": true, "bare_ionisation_energy_eV": 5.31, "bare_electron_affinity_eV": 3.53}, "fit": "7 cells of GaSe(0001) on 4 of SrMg₂Bi₂(0001), with [5-4-10] along [11-20], in 79.7 Å² and 172 atoms; the film is strained by −3.6% and −3.6% in the plane and +1.8% along its normal", "values": {"valence_offset_eV": null, "conduction_offset_eV": null, "work_of_separation_J_per_m2": 0.27, "shortest_distance_across_A": 3.05, "interface_dipole_eV": null, "alignment": null}, "standard_errors": {"valence_offset_eV": null, "conduction_offset_eV": null, "interface_dipole_eV": null}, "definitions": {"valence_offset_eV": "The film's valence edge less the substrate's.", "conduction_offset_eV": "The film's conduction edge less the substrate's.", "work_of_separation_J_per_m2": "The energy to part the interface into two relaxed slabs, with the film still strained.", "shortest_distance_across_A": "The shortest distance between an atom of the substrate and one of the film.", "interface_dipole_eV": "How far joining raises the film's levels against the substrate's, from where a common vacuum level puts them.", "standard_errors": "Rough allowances for tied endings, a field in a slab, charge in r²SCAN's bands or a semimetal's gap on the k-mesh. They aren't statistical, and leave out the method's own error."}, "search": ["the learned potential PET-MAD, with D3's dispersion, relaxed 32 placings of 2 pairs of endings, and has a work of separation of 0.36 J/m² for this one", "SrMg₂Bi₂ ends, before relaxing and in one cell of its face, in Mg, Bi at 1.0 Å, Sr at 3.0 Å", "GaSe ends, before relaxing and in one cell of its face, in Se, Ga at 1.2 Å"], "other_endings": null, "bonding": "shortest distance across 3.05 Å (Se–Mg, the film's atom first); contacts within 1.17 times their covalent radii and 0.7 Å of both atoms' shortest: Se–Mg 1.3 per nm² at 3.05 Å", "structure": {"cell_A": [[9.592, 0.0, 0.0], [-4.796, 8.307, 0.0], [0.0, 0.0, 67.2]], "symbols": "Mg Bi Sr Bi Mg Mg Bi Sr Bi Mg Mg Bi Sr Bi Mg Mg Bi Sr Bi Mg Mg Bi Sr Bi Mg Mg Bi Sr Bi Mg Mg Bi Sr Bi Mg Mg Bi Sr Bi Mg Mg Bi Sr Bi Mg Mg Bi Sr Bi Mg Mg Bi Sr Bi Mg Mg Bi Sr Bi Mg Se Ga Ga Se Se Ga Ga Se Se Ga Ga Se Se Ga Ga Se Se Ga Ga Se Se Ga Ga Se Se Ga Ga Se Se Ga Ga Se Se Ga Ga Se Se Ga Ga Se Se Ga Ga Se Se Ga Ga Se Se Ga Ga Se Se Ga Ga Se Se Ga Ga Se Se Ga Ga Se Se Ga Ga Se Se Ga Ga Se Se Ga Ga Se Se Ga Ga Se Se Ga Ga Se Se Ga Ga Se Se Ga Ga Se Se Ga Ga Se Se Ga Ga Se Se Ga Ga Se Se Ga Ga Se Se Ga Ga Se", "substrate_atoms": 60, "positions_from_the_learned_potential_A": [[2.4, 1.39, 6.72], [-0.0, 2.77, 7.29], [0.0, 0.0, 9.42], [2.4, 1.38, 11.45], [-0.0, 2.77, 12.41], [2.4, 1.38, 14.4], [-0.0, 2.77, 15.36], [0.0, 0.0, 17.38], [2.4, 1.38, 19.39], [-0.0, 2.77, 20.35], [2.4, 1.38, 22.34], [-0.0, 2.77, 23.3], [4.8, 8.3, 25.35], [2.38, 1.38, 27.32], [-0.03, 2.71, 28.16], [-0.0, 5.54, 6.72], [-2.4, 6.92, 7.29], [-2.39, 4.16, 9.42], [-0.0, 5.54, 11.45], [-2.4, 6.92, 12.41], [-0.0, 5.54, 14.4], [-2.4, 6.92, 15.36], [7.19, 4.15, 17.38], [-0.0, 5.54, 19.39], [-2.4, 6.92, 20.35], [-0.0, 5.54, 22.34], [-2.4, 6.92, 23.3], [-2.37, 4.14, 25.36], [-0.01, 5.52, 27.38], [-2.39, 6.97, 28.21], [7.19, 1.39, 6.72], [4.8, 2.77, 7.29], [4.8, 0.0, 9.42], [7.19, 1.38, 11.45], [4.8, 2.77, 12.41], [7.19, 1.38, 14.4], [4.8, 2.77, 15.36], [4.8, -0.0, 17.38], [7.19, 1.38, 19.39], [4.8, 2.77, 20.35], [7.19, 1.38, 22.34], [4.8, 2.77, 23.3], [-0.01, 8.28, 25.36], [7.18, 1.35, 27.34], [4.78, 2.77, 28.05], [4.79, 5.54, 6.72], [2.4, 6.92, 7.29], [2.4, 4.16, 9.42], [4.8, 5.54, 11.45], [2.4, 6.92, 12.41], [4.8, 5.54, 14.4], [2.4, 6.92, 15.36], [2.4, 4.15, 17.38], [4.8, 5.54, 19.39], [2.4, 6.92, 20.35], [4.8, 5.54, 22.34], [2.4, 6.92, 23.3], [2.39, 4.16, 25.36], [4.84, 5.53, 27.33], [2.44, 6.88, 28.12], [5.02, 2.51, 60.48], [3.65, 0.92, 59.26], [3.65, 0.92, 56.83], [5.02, 2.51, 55.61], [2.96, 2.89, 52.3], [5.02, 2.5, 51.08], [5.03, 2.5, 48.65], [2.98, 2.9, 47.44], [5.03, 2.49, 44.14], [3.66, 0.91, 42.92], [3.65, 0.92, 40.5], [5.02, 2.51, 39.29], [2.96, 2.89, 35.98], [5.02, 2.5, 34.78], [5.02, 2.5, 32.35], [2.99, 2.93, 31.09], [2.28, 4.88, 60.48], [0.91, 3.3, 59.26], [0.91, 3.3, 56.83], [2.28, 4.88, 55.61], [0.22, 5.27, 52.3], [2.28, 4.87, 51.08], [2.29, 4.88, 48.65], [0.24, 5.27, 47.44], [2.29, 4.87, 44.14], [0.92, 3.28, 42.92], [0.91, 3.3, 40.5], [2.28, 4.88, 39.29], [0.22, 5.27, 35.98], [2.28, 4.87, 34.78], [2.28, 4.87, 32.37], [0.23, 5.25, 31.16], [1.59, 1.32, 60.48], [-4.57, 8.04, 59.26], [-4.57, 8.04, 56.83], [1.59, 1.32, 55.61], [-0.46, 1.71, 52.3], [1.59, 1.31, 51.08], [1.61, 1.32, 48.65], [-0.45, 1.71, 47.44], [1.61, 1.31, 44.14], [-4.56, 8.03, 42.92], [-4.57, 8.04, 40.5], [1.59, 1.32, 39.29], [-0.46, 1.71, 35.98], [1.6, 1.31, 34.76], [1.61, 1.33, 32.3], [-0.44, 1.73, 31.08], [-0.46, 7.25, 60.48], [-1.83, 5.67, 59.26], [-1.83, 5.67, 56.83], [-0.46, 7.25, 55.61], [-2.52, 7.64, 52.3], [-0.46, 7.24, 51.08], [-0.45, 7.25, 48.65], [-2.5, 7.65, 47.44], [-0.45, 7.24, 44.14], [-1.82, 5.66, 42.92], [-1.83, 5.67, 40.5], [-0.46, 7.25, 39.29], [-2.52, 7.64, 35.98], [-0.47, 7.25, 34.78], [-0.44, 7.23, 32.36], [-2.51, 7.61, 31.09], [-1.15, 3.69, 60.48], [7.07, 2.11, 59.26], [7.08, 2.11, 56.83], [-1.15, 3.69, 55.61], [6.39, 4.08, 52.3], [-1.15, 3.68, 51.08], [-1.13, 3.69, 48.65], [6.4, 4.09, 47.44], [-1.13, 3.68, 44.14], [7.09, 2.1, 42.92], [7.08, 2.11, 40.5], [-1.15, 3.69, 39.29], [6.39, 4.08, 35.98], [-1.15, 3.68, 34.78], [-1.16, 3.69, 32.35], [6.4, 4.06, 31.08], [7.76, 0.13, 60.48], [1.59, 6.86, 59.26], [1.6, 6.86, 56.83], [7.76, 0.13, 55.61], [5.7, 0.52, 52.3], [7.76, 0.12, 51.08], [7.77, 0.13, 48.65], [5.72, 0.53, 47.44], [7.77, 0.12, 44.14], [1.61, 6.84, 42.92], [1.59, 6.86, 40.5], [7.76, 0.13, 39.29], [5.7, 0.52, 35.98], [7.76, 0.13, 34.77], [7.73, 0.14, 32.32], [5.67, 0.52, 31.09], [5.7, 6.07, 60.48], [4.33, 4.48, 59.26], [4.34, 4.48, 56.83], [5.7, 6.07, 55.61], [3.65, 6.45, 52.3], [5.7, 6.06, 51.08], [5.72, 6.06, 48.65], [3.66, 6.46, 47.44], [5.72, 6.05, 44.14], [4.35, 4.47, 42.92], [4.34, 4.48, 40.5], [5.7, 6.07, 39.29], [3.65, 6.45, 35.98], [5.7, 6.06, 34.76], [5.69, 6.03, 32.3], [3.61, 6.48, 31.09]], "relaxed_positions_A": [[2.4, 1.39, 6.72], [-0.0, 2.77, 7.29], [0.0, 0.0, 9.42], [2.4, 1.38, 11.45], [0.0, 2.77, 12.41], [2.4, 1.38, 14.4], [0.0, 2.77, 15.36], [0.0, 0.0, 17.38], [2.4, 1.38, 19.39], [0.0, 2.77, 20.35], [2.4, 1.38, 22.34], [0.0, 2.77, 23.3], [4.8, 8.3, 25.3], [2.38, 1.39, 27.4], [-0.03, 2.74, 28.11], [-0.0, 5.54, 6.72], [-2.4, 6.92, 7.29], [-2.39, 4.16, 9.42], [0.0, 5.54, 11.45], [-2.4, 6.92, 12.41], [0.0, 5.54, 14.4], [-2.4, 6.92, 15.36], [7.19, 4.15, 17.38], [0.0, 5.54, 19.39], [-2.4, 6.92, 20.35], [0.0, 5.54, 22.34], [-2.4, 6.92, 23.3], [-2.39, 4.15, 25.3], [-0.01, 5.53, 27.44], [-2.39, 6.96, 28.17], [7.19, 1.39, 6.72], [4.8, 2.77, 7.29], [4.8, 0.0, 9.42], [7.19, 1.38, 11.45], [4.8, 2.77, 12.41], [7.19, 1.38, 14.4], [4.8, 2.77, 15.36], [4.8, 0.0, 17.38], [7.19, 1.38, 19.39], [4.8, 2.77, 20.35], [7.19, 1.38, 22.34], [4.8, 2.77, 23.3], [-0.01, 8.3, 25.3], [7.18, 1.36, 27.42], [4.78, 2.77, 28.05], [4.79, 5.54, 6.72], [2.4, 6.92, 7.29], [2.4, 4.16, 9.42], [4.8, 5.54, 11.45], [2.4, 6.92, 12.41], [4.8, 5.54, 14.4], [2.4, 6.92, 15.36], [2.4, 4.15, 17.38], [4.8, 5.54, 19.39], [2.4, 6.92, 20.35], [4.8, 5.54, 22.34], [2.4, 6.92, 23.3], [2.4, 4.16, 25.31], [4.84, 5.54, 27.41], [2.43, 6.89, 28.08], [5.02, 2.51, 60.52], [3.65, 0.93, 59.3], [3.65, 0.93, 56.87], [5.02, 2.51, 55.65], [2.96, 2.9, 52.35], [5.02, 2.5, 51.12], [5.03, 2.51, 48.7], [2.97, 2.91, 47.48], [5.03, 2.5, 44.18], [3.66, 0.92, 42.96], [3.65, 0.93, 40.54], [5.02, 2.51, 39.33], [2.96, 2.9, 36.02], [5.02, 2.5, 34.81], [5.02, 2.5, 32.39], [2.98, 2.92, 31.15], [2.28, 4.88, 60.52], [0.91, 3.3, 59.3], [0.91, 3.3, 56.87], [2.28, 4.88, 55.65], [0.22, 5.27, 52.35], [2.28, 4.88, 51.12], [2.29, 4.88, 48.7], [0.23, 5.28, 47.48], [2.29, 4.87, 44.18], [0.92, 3.29, 42.96], [0.91, 3.3, 40.54], [2.28, 4.88, 39.33], [0.22, 5.27, 36.02], [2.28, 4.88, 34.82], [2.28, 4.88, 32.41], [0.23, 5.27, 31.21], [1.59, 1.32, 60.52], [-4.58, 8.05, 59.3], [-4.57, 8.05, 56.87], [1.59, 1.32, 55.65], [-0.46, 1.71, 52.35], [1.59, 1.32, 51.12], [1.6, 1.32, 48.7], [-0.45, 1.72, 47.48], [1.6, 1.31, 44.18], [-4.56, 8.04, 42.96], [-4.57, 8.05, 40.54], [1.59, 1.32, 39.33], [-0.46, 1.71, 36.02], [1.6, 1.31, 34.8], [1.6, 1.33, 32.35], [-0.45, 1.73, 31.14], [-0.46, 7.26, 60.52], [-1.84, 5.68, 59.3], [-1.83, 5.68, 56.87], [-0.46, 7.26, 55.65], [-2.52, 7.65, 52.35], [-0.46, 7.25, 51.12], [-0.45, 7.26, 48.7], [-2.51, 7.65, 47.48], [-0.45, 7.24, 44.18], [-1.82, 5.66, 42.96], [-1.83, 5.68, 40.54], [-0.46, 7.26, 39.33], [-2.52, 7.65, 36.02], [-0.47, 7.25, 34.82], [-0.46, 7.25, 32.4], [-2.51, 7.62, 31.15], [-1.15, 3.7, 60.52], [7.07, 2.12, 59.3], [7.07, 2.12, 56.87], [-1.15, 3.7, 55.65], [6.39, 4.09, 52.35], [-1.15, 3.69, 51.12], [-1.14, 3.7, 48.7], [6.4, 4.09, 47.48], [-1.14, 3.68, 44.18], [7.08, 2.1, 42.96], [7.07, 2.12, 40.54], [-1.15, 3.7, 39.33], [6.39, 4.09, 36.02], [-1.15, 3.69, 34.82], [-1.16, 3.69, 32.4], [6.39, 4.07, 31.14], [7.76, 0.14, 60.52], [1.59, 6.86, 59.3], [1.59, 6.86, 56.87], [7.76, 0.14, 55.65], [5.7, 0.53, 52.35], [7.76, 0.13, 51.12], [7.77, 0.14, 48.7], [5.71, 0.53, 47.48], [7.77, 0.12, 44.18], [1.6, 6.85, 42.96], [1.59, 6.86, 40.54], [7.76, 0.14, 39.33], [5.7, 0.53, 36.02], [7.76, 0.14, 34.81], [7.74, 0.14, 32.37], [5.68, 0.52, 31.15], [5.7, 6.07, 60.52], [4.33, 4.49, 59.3], [4.33, 4.49, 56.87], [5.7, 6.07, 55.65], [3.65, 6.46, 52.35], [5.7, 6.06, 51.12], [5.71, 6.07, 48.7], [3.66, 6.47, 47.48], [5.71, 6.06, 44.18], [4.34, 4.48, 42.96], [4.33, 4.49, 40.54], [5.7, 6.07, 39.33], [3.65, 6.46, 36.02], [5.7, 6.06, 34.8], [5.69, 6.04, 32.36], [3.62, 6.47, 31.15]], "largest_force_eV_per_A": 0.036}, "notes_on_the_results": {"warnings": ["The comparison with measurements had no search of the whole zone, and took every spin–orbit shift from r²SCAN, so it doesn't test how the edges of SrMg₂Bi₂ are found here.", "Another pair of endings ties with the first, in this ranking or in the potential's alone, so its values could have come first."], "why_null": "Values of valence_offset_eV, conduction_offset_eV, interface_dipole_eV, alignment and other_endings that aren't known to be sound are left out."}, "run_times": ["structure search with the learned potential PET-MAD and D3 (172 atoms): 157 s on 16 vCPUs (AMD EPYC).", "r²SCAN+rVV10 potentials and edges of a bulk crystal in our DFT code, 2 runs (5 to 8 atoms): 5 s each on 16 vCPUs (AMD EPYC).", "HSE06 band edges of a bulk crystal in our DFT code, 2 runs (5 to 8 atoms): 9 to 10 s each on 16 vCPUs (AMD EPYC).", "r²SCAN+rVV10 relaxation of a slab in our DFT code, 5 runs (60 to 172 atoms): 33 to 1,087 s each on 16 vCPUs (AMD EPYC, Intel Xeon).", "r²SCAN+rVV10 single point of a slab in our DFT code, 2 runs (172 atoms): 328 to 338 s each on 60 vCPUs (Intel Xeon).", "r²SCAN+rVV10 single point of a slab in our DFT code, 3 runs (60 to 112 atoms): 49 to 274 s each on 16 vCPUs (Intel Xeon).", "HSE06 band edges of SrMg₂Bi₂, at listed points and over the zone, in our DFT code (5 atoms): 22 s on 16 vCPUs (Intel Xeon).", "HSE06 band edges of SrMg₂Bi₂ over the zone, without and with spin–orbit coupling, each started from r²SCAN, in our DFT code (5 atoms): 219 s on 16 vCPUs (Intel Xeon).", "HSE06 band edges of GaSe, at listed points and over the zone, in our DFT code (8 atoms): 20 s on 16 vCPUs (AMD EPYC)."]}